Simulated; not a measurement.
{"material": "amorphous Al₅₈Si₄₂ oxynitride with 24% N", "family": "silicate, aluminate and oxynitride glasses", "design": {"Al": 58, "Mg": 0, "Sr": 0, "La": 0, "Y": 0, "Sc": 0, "Ta": 0, "Ti": 0, "nitrogen": 24}, "nominal_atomic_percent": {"Al": 22.95, "Si": 16.62, "O": 45.92, "N": 14.5}, "method": "One small cell of this glass, which a learned potential quenched from the melt. r²SCAN in the DFT code relaxed the atoms without spin, in a cell whose volume the potential had set, and HSE06 was run on the result. A gap lies between a cell's highest filled and lowest empty levels at Γ, so tail and defect states count. The formation energy is from the elements' crystals and O₂ and N₂ molecules, with no correction. The quench is many orders of magnitude faster than any real melt's, and the glass has no hydrogen or pores, so a deposited film may be denser or lighter. This composition may crystallise, unmix or lose nitrogen when it is really melted.", "check_against_measurements": "None of these values has been checked against measurements.", "atoms_in_the_cell": {"Al": 18, "N": 12, "O": 35, "Si": 13}, "shows_crystalline_order": false, "formation_energy_ev_per_atom": -2.477, "r2scan_gap_ev": 3.466, "hse06_gap_ev": 4.407, "relaxation": {"converged": true, "steps": 6, "energy_change_ev": -0.127, "largest_force_left_ev_per_angstrom": 0.048}, "structure_from_the_learned_potential": {"cubic_cell_side_angstrom": 9.803, "positions_angstrom": {"Al": [[2.311, 4.197, 8.829], [7.55, 8.502, 2.906], [6.125, 7.31, 7.39], [9.022, 7.712, 5.653], [3.454, 7.1, 8.793], [2.699, 1.743, 3.657], [9.462, 6.218, 3.325], [2.809, 9.58, 1.121], [0.762, 0.867, 5.849], [7.016, 3.826, 2.475], [1.804, 8.571, 3.696], [6.422, 6.08, 4.498], [0.102, 3.385, 3.827], [2.367, 2.902, 1.371], [5.756, 2.593, 4.681], [8.368, 0.311, 0.865], [0.424, 7.67, 0.913], [3.669, 6.962, 5.573]], "N": [[6.215, 4.597, 0.939], [0.895, 1.381, 7.678], [5.599, 0.805, 8.922], [3.631, 5.378, 9.309], [7.999, 0.659, 7.656], [9.435, 1.899, 4.786], [0.312, 8.917, 6.781], [4.441, 8.906, 1.479], [8.833, 4.257, 2.517], [7.728, 9.435, 4.658], [2.948, 7.598, 7.102], [6.128, 1.515, 6.146]], "O": [[7.026, 2.13, 3.397], [9.55, 9.291, 9.642], [3.511, 7.902, 3.926], [8.766, 7.527, 2.092], [5.387, 6.585, 5.834], [2.809, 2.535, 9.264], [8.109, 6.53, 4.547], [3.825, 3.725, 1.651], [4.16, 2.241, 4.283], [1.912, 0.357, 4.527], [8.763, 0.335, 2.536], [6.063, 7.474, 3.266], [6.923, 3.34, 8.345], [7.622, 8.042, 6.76], [6.22, 4.375, 4.049], [1.367, 7.346, 9.104], [3.485, 1.18, 7.085], [1.621, 3.039, 3.072], [6.937, 9.088, 1.033], [4.227, 6.231, 1.995], [0.517, 7.584, 4.291], [1.611, 8.57, 1.922], [8.661, 4.997, 9.654], [6.661, 5.911, 8.253], [1.597, 4.26, 7.25], [0.313, 4.843, 4.763], [1.094, 3.832, 0.441], [2.664, 9.721, 9.222], [2.697, 5.591, 5.238], [0.7, 6.012, 1.667], [0.423, 6.467, 6.663], [5.127, 7.913, 8.944], [5.483, 9.058, 6.697], [7.943, 1.844, 0.282], [2.684, 1.252, 1.941]], "Si": [[7.095, 1.758, 8.685], [2.426, 1.254, 8.333], [5.028, 0.789, 7.224], [1.315, 7.668, 7.444], [9.564, 0.169, 8.064], [8.264, 1.095, 3.919], [4.55, 7.662, 2.605], [9.659, 4.704, 1.083], [7.067, 4.734, 9.241], [4.508, 4.977, 0.943], [7.084, 9.727, 6.266], [1.339, 5.21, 5.984], [5.516, 9.188, 0.17]]}}, "structure_relaxed_by_dft": {"cubic_cell_side_angstrom": 9.803, "positions_angstrom": {"Al": [[2.334, 4.195, 8.832], [7.534, 8.539, 2.909], [6.15, 7.321, 7.38], [9.072, 7.607, 5.706], [3.503, 7.073, 8.79], [2.72, 1.743, 3.673], [9.439, 6.217, 3.298], [2.795, 9.581, 1.126], [0.725, 0.858, 5.848], [7.019, 3.859, 2.475], [1.795, 8.567, 3.706], [6.426, 6.097, 4.504], [0.103, 3.39, 3.835], [2.385, 2.896, 1.393], [5.747, 2.628, 4.709], [8.338, 0.337, 0.844], [0.406, 7.684, 0.902], [3.68, 6.953, 5.578]], "N": [[6.23, 4.62, 0.94], [0.879, 1.379, 7.682], [5.595, 0.804, 8.895], [3.639, 5.375, 9.358], [7.998, 0.646, 7.606], [9.408, 1.91, 4.787], [0.314, 8.891, 6.787], [4.406, 8.843, 1.435], [8.85, 4.282, 2.531], [7.638, 9.496, 4.601], [2.96, 7.575, 7.119], [6.118, 1.554, 6.179]], "O": [[7.001, 2.173, 3.384], [9.523, 9.284, 9.642], [3.509, 7.906, 3.931], [8.746, 7.543, 2.101], [5.387, 6.566, 5.847], [2.839, 2.533, 9.27], [8.12, 6.514, 4.555], [3.859, 3.686, 1.683], [4.143, 2.286, 4.338], [1.897, 0.355, 4.532], [8.737, 0.379, 2.51], [6.059, 7.474, 3.266], [6.892, 3.369, 8.323], [7.628, 8.033, 6.696], [6.211, 4.407, 4.046], [1.351, 7.335, 9.115], [3.46, 1.152, 7.083], [1.621, 3.022, 3.089], [6.908, 9.114, 1.042], [4.224, 6.178, 2.064], [0.52, 7.563, 4.293], [1.591, 8.584, 1.936], [8.679, 4.972, 9.647], [6.708, 5.934, 8.251], [1.668, 4.247, 7.242], [0.332, 4.82, 4.791], [1.118, 3.83, 0.466], [2.614, 9.74, 9.241], [2.712, 5.59, 5.215], [0.686, 6.028, 1.662], [0.458, 6.437, 6.688], [5.156, 7.904, 8.933], [5.52, 9.065, 6.687], [7.945, 1.841, 0.19], [2.725, 1.246, 1.961]], "Si": [[7.083, 1.78, 8.597], [2.415, 1.266, 8.335], [5.015, 0.785, 7.207], [1.332, 7.656, 7.472], [9.549, 0.155, 8.064], [8.234, 1.131, 3.899], [4.542, 7.633, 2.602], [9.674, 4.704, 1.079], [7.08, 4.739, 9.237], [4.517, 4.95, 0.982], [7.083, 9.725, 6.237], [1.372, 5.189, 5.984], [5.506, 9.197, 0.148]]}}, "run_times": ["a learned potential's quench at 7 K/ps in LAMMPS, 4 melts to a run, 4 runs (399 to 402 atoms): 3,835 to 3,866 s each on 4 vCPUs (AMD EPYC).", "a learned potential's quench of 6 small cells in LAMMPS (81 atoms): 208 s on 4 vCPUs (Intel Xeon).", "r²SCAN relaxation, 6 runs (78 to 81 atoms): 27 to 40 s each on 16 vCPUs (AMD EPYC, Intel Xeon).", "r²SCAN single point, 6 runs (78 to 81 atoms): 5 to 10 s each on 16 vCPUs (AMD EPYC).", "HSE06 single point, 6 runs (78 to 81 atoms): 10 to 21 s each on 16 vCPUs (AMD EPYC, Intel Xeon)."]}